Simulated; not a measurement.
{"property": "how strain changes a point defect's energies", "host": "rock-salt MgO", "formula": "MgO", "defect": "N on a site of O paired with Ti on a site of Mg", "symbol": "N_O–Ti_Mg", "method": "Plane-wave PAW DFT, in a supercell of 160 sites with one k-point away from Γ, Gaussian smearing of 0.01 eV and no symmetry, at 0 K and without vibrations, dispersion or spin–orbit coupling. Each charge starts from its own lowest site, structure and spin, which a search of many sites, rebonded shapes and random moves had found in r²SCAN and HSE06, without strain and with an older build. HSE06 relaxed the atoms to 0.005 eV/Å without strain, and to 0.01 at each strain of the series. DD-r²SCAN and r²SCAN each moved the atoms again, without strain. Each method has its own lattice and elastic constants, and its cutoff's middle is 510 eV in HSE06, 570 eV in DD-r²SCAN and 570 eV in r²SCAN. DD-r²SCAN is a dielectric-dependent global hybrid on r²SCAN, whose 33.3% of exact exchange is the inverse of r²SCAN's optical permittivity. G₀W₀ gives only the slope of the host's gap, on r²SCAN's orbitals and lattice and among 6×6×6 k-points. Each relaxed cell was searched for lower electronic states, with an open shell's net spin held. A strained one starts from the unstrained structure and magnetic order, so another form may come lower under strain. Dipoles come from the stress less the perfect supercell's, averaged over the defect's own symmetry. Charged formation energies have Kumagai and Oba's correction, with r²SCAN's static permittivity and its slope in the strain. Their dipoles take the band edge's own slope, in place of the program's estimated offset.", "known_error": "Against measurements, and as a share of their mean size, HSE06 missed the volumes of 12 dopants in Si, Ge, GaAs and diamond by 20% on average, the pressure shifts of 16 levels in Si, Ge, GaAs and InP by 19%, and the traceless dipoles of 6 defects in Si and diamond by 26%, with every clear sign right. Most of those levels' shifts are largely the band's own. No other host was checked, and so no oxide or nitride.", "definitions": "Strain and stress are positive in tension. The conventional cell's a lies along x and its b in the plane of x and y, and tensors are listed as xx, yy, zz, yz, xz and xy. The elastic dipole is minus the formation energy's slope in the strain, with the atoms' chemical potentials fixed. The relaxation volume is that energy's slope in the pressure, where 1 Å³ is 6.24 meV/GPa. It's the crystal's change of volume at a fixed number of sites. An atom's listed neighbours are only its nearest, and may leave out bonds that are over about a tenth longer. A charged defect's values depend on where its electrons go, and have the Fermi level tied to the valence band's top unless they name the conduction band. Where a strain splits either edge, dipoles and slopes take its mean, while the series takes the highest valence state and the lowest conduction one. Under biaxial strain the crystal is a film on the named plane with a free face, and under uniaxial stress a bar along the named direction with free sides, both by linear elasticity. Slopes are for the printed orientation under each equivalent plane or direction. The series takes at each sign the one that lowers the energy most, as if the defect could turn. Each charge is oriented and turned by itself, so the difference of two charges' printed slopes needn't be a level's.", "notes": ["By the search it can also take the charge +2, at which it wasn't strained.", "All the methods share a supercell and k-point that needn't have the host's symmetry. Where an unpaired electron has nearly equal orbitals to choose from, that can pick one or turn the dipole."], "host_crystal": {"space_group": "Fm-3m", "a_b_c_Å": {"HSE06": [4.202, 4.202, 4.202], "DD-r²SCAN": [4.166, 4.166, 4.166], "r²SCAN": [4.204, 4.204, 4.204]}, "volume_per_atom_Å3": {"HSE06": 9.27, "DD-r²SCAN": 9.04, "r²SCAN": 9.29}, "bulk_modulus_GPa": {"HSE06": 167, "DD-r²SCAN": 181, "r²SCAN": 167}, "elastic_constants_in_HSE06_GPa": {"C11": 306, "C12": 97, "C44": 155}, "band_gap_eV": {"HSE06": 6.55, "DD-r²SCAN": 8.94, "r²SCAN": 5.69}, "gap_under_pressure_meV_per_GPa": {"HSE06": 64.5, "DD-r²SCAN": 64.7, "r²SCAN": 61.2, "G₀W₀": 73.0}, "dipole_to_add_per_unit_charge_for_the_conduction_band_in_HSE06_eV": [10.8, 10.8, 10.8, 0.0, 0.0, 0.0]}, "states": [{"charge": 1, "net_spin_μB": 0, "structure_in_HSE06": {"point_group_within_0.1_Å": "4mm", "in_words": "One Ti has 1 N at 1.79 Å, 4 O at 2.03 Å and 1 O at 2.25 Å, and lies 0.18 Å from a site of Mg, which in the perfect crystal has 6 neighbours at a mean 2.10 Å. One N has 1 Ti at 1.79 Å and 5 Mg at 2.15 to 2.24 Å, and lies on a site of O, which in the perfect crystal has 6 neighbours at a mean 2.10 Å.", "nearest_atoms_Å": ["Ti -0.90 0.00 0.00", "N 0.90 0.00 0.00", "O -1.08 2.02 0.00", "O -1.08 0.00 -2.02", "O -1.08 0.00 2.02", "O -1.08 -2.02 0.00", "Mg 1.06 2.14 0.00", "Mg 1.06 0.00 2.14", "Mg 1.06 0.00 -2.14", "Mg 1.06 -2.14 0.00", "Mg 3.14 0.00 0.00", "O -3.15 0.00 0.00"]}, "Bader_charges_and_volumes_in_HSE06": "Ti +2.25 e and 7.0 Å³; N -1.94 e and 14.5 Å³; the perfect host's Mg +1.74 e and 4.5 Å³; the perfect host's O -1.74 e and 14.1 Å³", "elastic_dipole_eV": {"HSE06": [2.6, 2.7, 2.7, 0.0, 0.0, 0.0], "DD-r²SCAN": [3.0, 3.2, 3.2, 0.0, 0.0, 0.0], "r²SCAN": [3.1, 3.0, 3.0, 0.0, 0.0, 0.0]}, "relaxation_volume_Å3": {"HSE06": 2.6, "DD-r²SCAN": 2.8, "r²SCAN": 2.9}, "relaxation_volume_with_the_Fermi_level_at_the_conduction_band_Å3": {"HSE06": 12.9, "DD-r²SCAN": 13.2, "r²SCAN": 12.7}, "slopes_of_the_formation_energy": {"meV_per_%_of_biaxial_strain": {"(0 0 1), (0 1 0), (1 0 0)": {"HSE06": -36, "DD-r²SCAN": -44, "r²SCAN": -42}}, "meV_per_%_of_strain_under_uniaxial_stress": {"[1 1 0], [1 -1 0], [1 0 -1], [0 1 1], [1 0 1], [0 1 -1]": {"HSE06": -17, "DD-r²SCAN": -21, "r²SCAN": -20}}}}, {"charge": 0, "net_spin_μB": 1, "structure_in_HSE06": {"point_group_within_0.04_Å": "4mm", "in_words": "One Ti has 1 N at 1.89 Å and 5 O at 2.13 to 2.19 Å, and lies on a site of Mg, which in the perfect crystal has 6 neighbours at a mean 2.10 Å. One N has 1 Ti at 1.89 Å and 5 Mg at 2.12 to 2.15 Å, and lies on a site of O, which in the perfect crystal has 6 neighbours at a mean 2.10 Å. The largest moments, in μB, are 0.86 on Ti.", "nearest_atoms_Å": ["Ti 0.00 0.95 0.00", "N 0.00 -0.95 0.00", "Mg 2.11 -1.04 0.00", "Mg -2.11 -1.04 0.00", "Mg 0.00 -1.04 2.11", "Mg 0.00 -1.04 -2.11", "O -2.12 1.10 0.00", "O 0.00 1.10 2.12", "O 0.00 1.10 -2.12", "O 2.12 1.10 0.00", "Mg 0.00 -3.10 0.00", "O 0.00 3.14 0.00"]}, "Bader_charges_and_volumes_in_HSE06": "Ti +1.90 e and 8.1 Å³; N -2.14 e and 15.1 Å³", "elastic_dipole_eV": {"HSE06": [4.7, 2.9, 4.7, 0.0, 0.0, 0.0], "DD-r²SCAN": [5.6, 3.6, 5.6, 0.0, 0.0, 0.0], "r²SCAN": [4.9, 2.9, 4.9, 0.0, 0.0, 0.0]}, "relaxation_volume_Å3": {"HSE06": 3.9, "DD-r²SCAN": 4.4, "r²SCAN": 4.1}, "slopes_of_the_formation_energy": {"meV_per_%_of_biaxial_strain": {"(0 0 1), (1 0 0)": {"HSE06": -46, "DD-r²SCAN": -58, "r²SCAN": -48}, "(0 1 0)": {"HSE06": -77, "DD-r²SCAN": -91, "r²SCAN": -81}}, "meV_per_%_of_strain_under_uniaxial_stress": {"[1 1 0], [1 -1 0], [0 1 1], [0 1 -1]": {"HSE06": -22, "DD-r²SCAN": -27, "r²SCAN": -23}, "[1 0 -1], [1 0 1]": {"HSE06": -37, "DD-r²SCAN": -43, "r²SCAN": -38}}}}, {"charge": -1, "net_spin_μB": 2, "structure_in_HSE06": {"point_group_within_0.04_Å": "mm2", "in_words": "One Ti has 1 N at 2.08 Å, 5 O at 2.17 to 2.22 Å and 12 Mg at 2.92 to 3.01 Å, and lies on a site of Mg, which in the perfect crystal has 6 neighbours at a mean 2.10 Å. One N has 5 Mg at 2.05 to 2.07 Å and 1 Ti at 2.08 Å, and lies on a site of O, which in the perfect crystal has 6 neighbours at a mean 2.10 Å. The largest moments, in μB, are 1.57 on Ti.", "nearest_atoms_Å": ["Ti 0.00 1.04 0.00", "N 0.00 -1.04 0.00", "Mg 0.00 -3.09 0.00", "Mg 0.00 -1.02 -2.06", "Mg 0.00 -1.02 2.06", "Mg -2.07 -1.04 0.00", "Mg 2.07 -1.04 0.00", "O 2.17 1.11 0.00", "O -2.17 1.11 0.00", "O 0.00 3.24 0.00", "O 0.00 1.10 2.22", "O 0.00 1.10 -2.22", "Mg -2.09 1.07 2.10", "Mg 2.09 1.07 2.10", "Mg -2.09 1.07 -2.10", "Mg 2.09 1.07 -2.10", "Mg 0.00 3.17 2.10", "Mg 0.00 3.17 -2.10", "Mg 2.11 3.19 0.00", "Mg -2.11 3.19 0.00"]}, "Bader_charges_and_volumes_in_HSE06": "Ti +1.46 e and 9.6 Å³; N -2.32 e and 15.5 Å³", "elastic_dipole_eV": {"HSE06": [7.5, 8.0, 9.7, 0.0, 0.0, 0.0], "DD-r²SCAN": [8.7, 9.3, 10.9, 0.0, 0.0, 0.0], "r²SCAN": [7.4, 7.8, 9.7, 0.0, 0.0, 0.0]}, "relaxation_volume_Å3": {"HSE06": 8.1, "DD-r²SCAN": 8.5, "r²SCAN": 8.0}, "relaxation_volume_with_the_Fermi_level_at_the_conduction_band_Å3": {"HSE06": -2.2, "DD-r²SCAN": -1.9, "r²SCAN": -1.8}, "slopes_of_the_formation_energy": {"meV_per_%_of_biaxial_strain": {"(0 0 1)": {"HSE06": -94, "DD-r²SCAN": -114, "r²SCAN": -93}, "(0 1 0)": {"HSE06": -121, "DD-r²SCAN": -140, "r²SCAN": -123}, "(1 0 0)": {"HSE06": -129, "DD-r²SCAN": -149, "r²SCAN": -130}}, "meV_per_%_of_strain_under_uniaxial_stress": {"[1 1 0], [1 -1 0]": {"HSE06": -45, "DD-r²SCAN": -54, "r²SCAN": -44}, "[1 0 -1], [1 0 1]": {"HSE06": -58, "DD-r²SCAN": -66, "r²SCAN": -58}, "[0 1 1], [0 1 -1]": {"HSE06": -62, "DD-r²SCAN": -70, "r²SCAN": -62}}}}], "levels": [{"transition": "(+1/0)", "above_the_valence_band_eV": {"HSE06": 4.06, "DD-r²SCAN": 4.92, "r²SCAN": 3.55}, "growth_of_its_distance_from_the_valence_band_meV_per_GPa": {"HSE06": 9, "DD-r²SCAN": 10, "r²SCAN": 7}, "growth_of_its_distance_from_the_conduction_band_meV_per_GPa": {"HSE06": 56, "DD-r²SCAN": 55, "r²SCAN": 54}}, {"transition": "(0/-1)", "above_the_valence_band_eV": {"HSE06": 6.11, "DD-r²SCAN": 7.2, "r²SCAN": 5.44}, "growth_of_its_distance_from_the_valence_band_meV_per_GPa": {"HSE06": 26, "DD-r²SCAN": 26, "r²SCAN": 24}, "growth_of_its_distance_from_the_conduction_band_meV_per_GPa": {"HSE06": 39, "DD-r²SCAN": 39, "r²SCAN": 37}}], "agreement_of_the_methods": "Each of the defect's volumes and slopes has 3 methods. Of the 21 that aren't close to zero, they agree on every sign, and their range is a median 13% of the largest size. They agree on the order of the charges' volumes.", "series_in_HSE06": {"hydrostatic_pressure": {"volume_change_%": [-1.5, 0.0, 1.5], "pressure_GPa": [2.59, 0.0, -2.42], "band_gap_eV": [6.718, 6.554, 6.395], "charge_+1": {"change_in_formation_energy_meV": [41, 0, -38], "the_same_at_the_conduction_band_meV": [205, 0, -198], "mean_distance_from_Ti_to_its_1_nearest_N_Å": [1.793, 1.794, 1.796], "mean_distance_from_N_to_its_1_nearest_Ti_Å": [1.793, 1.794, 1.796]}, "charge_0": {"change_in_formation_energy_meV": [64, 0, -60], "mean_distance_from_Ti_to_its_1_nearest_N_Å": [1.887, 1.892, 1.897], "mean_distance_from_N_to_its_1_nearest_Ti_Å": [1.887, 1.892, 1.897]}, "charge_-1": {"change_in_formation_energy_meV": [128, 0, -124], "mean_distance_from_Ti_to_its_1_nearest_N_Å": [2.074, 2.083, 2.092], "mean_distance_from_N_to_its_5_nearest_Mg_Å": [2.053, 2.062, 2.071]}, "(+1/0)_above_the_valence_band_eV": [4.083, 4.06, 4.039], "(0/-1)_above_the_valence_band_eV": [6.177, 6.112, 6.048]}, "biaxial_strain_on_(0 0 1)_unless_another_is_named": {"strain_%": [-2.0, -1.0, 0.0, 1.0, 2.0], "stress_GPa": [-7.76, -3.63, 0.0, 3.2, 6.02], "volume_change_per_unit_strain": 1.36, "band_gap_eV": [6.792, 6.671, 6.554, 6.392, 6.232], "rise_of_the_valence_top_beyond_its_mean_slope_meV": [51, 29, 0, 15, 28], "charge_+1": {"plane": ["(0 0 1)", "(0 0 1)", null, "(1 0 0)", "(1 0 0)"], "change_in_formation_energy_meV": [129, 66, 0, -20, -39], "the_same_at_the_conduction_band_meV": [366, 182, 0, -182, -361], "mean_distance_from_Ti_to_its_1_nearest_N_Å": [1.788, 1.791, 1.794, 1.792, 1.791], "mean_distance_from_N_to_its_1_nearest_Ti_Å": [1.788, 1.791, 1.794, 1.792, 1.791]}, "charge_0": {"plane": ["(0 0 1)", "(0 0 1)", null, "(0 1 0)", "(0 1 0)"], "change_in_formation_energy_meV": [110, 50, 0, -72, -137], "mean_distance_from_Ti_to_its_1_nearest_N_Å": [1.879, 1.886, 1.892, 1.89, 1.888], "mean_distance_from_N_to_its_1_nearest_Ti_Å": [1.879, 1.886, 1.892, 1.89, 1.888]}, "charge_-1": {"plane": ["(0 0 1)", "(0 0 1)", null, "(1 0 0)", "(1 0 0)"], "change_in_formation_energy_meV": [154, 69, 0, -140, -270], "mean_distance_from_Ti_to_its_1_nearest_N_Å": [2.053, 2.068, 2.083, 2.098, 2.112], "mean_distance_from_N_to_its_5_nearest_Mg_Å": [2.047, 2.055, 2.062, 2.069, 2.074]}, "(+1/0)_above_the_valence_band_eV": [4.041, 4.045, 4.06, 4.008, 3.962], "(0/-1)_above_the_valence_band_eV": [6.157, 6.131, 6.112, 6.045, 5.979]}, "uniaxial_stress_along_[1 1 0]_unless_another_is_named": {"strain_%": [-1.0, 0.0, 1.0], "stress_GPa": [-3.36, 0.0, 3.15], "volume_change_per_unit_strain": 0.65, "band_gap_eV": [6.59, 6.554, 6.438], "rise_of_the_valence_top_beyond_its_mean_slope_meV": [33, 0, 45], "charge_+1": {"change_in_formation_energy_meV": [50, 0, 29], "the_same_at_the_conduction_band_meV": [86, 0, -88], "mean_distance_from_Ti_to_its_1_nearest_N_Å": [1.793, 1.794, 1.795], "mean_distance_from_N_to_its_1_nearest_Ti_Å": [1.793, 1.794, 1.795]}, "charge_0": {"direction": ["[1 1 0]", null, "[1 0 -1]"], "change_in_formation_energy_meV": [23, 0, -36], "mean_distance_from_Ti_to_its_1_nearest_N_Å": [1.889, 1.892, 1.891], "mean_distance_from_N_to_its_1_nearest_Ti_Å": [1.889, 1.892, 1.891]}, "charge_-1": {"direction": ["[1 1 0]", null, "[0 1 1]"], "change_in_formation_energy_meV": [13, 0, -107], "mean_distance_from_Ti_to_its_1_nearest_N_Å": [2.076, 2.083, 2.09], "mean_distance_from_N_to_its_5_nearest_Mg_Å": [2.059, 2.062, 2.065]}, "(+1/0)_above_the_valence_band_eV": [4.033, 4.06, 3.995], "(0/-1)_above_the_valence_band_eV": [6.102, 6.112, 6.041]}}, "run_times": ["HSE06 relaxation and search for lower states of the perfect supercell, in the DFT code (160 atoms): 27 s on one H100.", "HSE06 relaxation and search for lower states, in the DFT code, 3 runs (160 atoms): 27 to 58 s each on one H100.", "HSE06 relaxations and searches for lower states under strain of the perfect supercell, in the DFT code, 2 runs (160 atoms): 40 to 42 s each on one H100.", "HSE06 relaxations and searches for lower states under strain of the perfect supercell, in the DFT code, 5 runs (160 atoms): 38 to 85 s each on one H200.", "HSE06 relaxations and searches for lower states under strain, in the DFT code, 3 runs (160 atoms): 164 to 311 s each on one H100.", "DD-r²SCAN relaxation and search for lower states of the perfect supercell, in the DFT code (160 atoms): 33 s on one H200.", "DD-r²SCAN relaxation and search for lower states, in the DFT code, 3 runs (160 atoms): 42 to 109 s each on one H100.", "r²SCAN relaxation and search for lower states of the perfect supercell, in the DFT code (160 atoms): 104 s on 8 vCPUs (AMD EPYC).", "r²SCAN relaxation and search for lower states, in the DFT code, 3 runs (160 atoms): 182 to 637 s each on 8 vCPUs (AMD EPYC 9755)."]}